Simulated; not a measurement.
{"series": "Adsorption of NH2 on anatase TiO₂(001)", "what_changes": "how the surface is ended", "about": "These values are gathered from the members' own records, and the series may have further members that aren't given here. A pair of members is compared in the methods that have both. The methods disagree on it if two put it in opposite orders, each by more than any stated margin, and it's otherwise too close to tell if one is within that margin. Signs are counted likewise. A percentage is null where the mean size is within the margin. Agreement between methods doesn't show that they're right.", "quantities": [{"quantity": "adsorption energy, in eV", "methods_and_checks": ["Plane-wave PAW DFT, with one adsorbate in a periodic slab's cell. A learned potential proposed the poses, r²SCAN+rVV10 relaxed the best, and the other functionals took its lowest structure, which they relaxed again on metals and left as it was elsewhere, so another form may be lower in them. Each value is for the lowest structure found in which the adsorbate stays whole, counted from the clean slab and the free adsorbate, and is negative for binding. A member that reacted in every start, or in effect in its lowest structure, is missing. Reactions weren't searched for and no barrier was calculated, so a member with no remark on a lower product may be only metastable too. Members can also differ in their cell, as each one's coverage shows, and unlike surfaces in their slab's thickness and in how fully they're ended."], "members": [{"member": "bare anatase TiO₂(001)", "note": "0.8 per nm²; N bonded to the surface's Ti at 2.08 Å, with 1 Ti–O bond of the slab opened; counted from a metastable form of the clean slab; its class is unchecked against measurements", "r²SCAN+rVV10": -1.65, "rev-vdW-DF2": -1.67, "RPBE-D3": -1.56, "HSE06-D3": -1.69, "ωB97M-V": -1.51}, {"member": "fluorinated anatase TiO₂(001), with 4.7 terminal F per nm²", "note": "0.8 per nm²; N bonded to the surface's Ti at 2.15 Å; its class is unchecked against measurements", "r²SCAN+rVV10": -1.1, "rev-vdW-DF2": -0.96, "RPBE-D3": -0.78, "HSE06-D3": -0.87, "ωB97M-V": -1.02}, {"member": "hydroxylated anatase TiO₂(001), with 4.7 terminal OH per nm²", "note": "0.8 per nm²; N bonded to the surface's Ti at 2.23 Å; its class is unchecked against measurements", "r²SCAN+rVV10": -0.69, "rev-vdW-DF2": -0.62, "RPBE-D3": -0.51, "HSE06-D3": -0.62, "ωB97M-V": -0.64}], "agreement": {"margin": 0.05, "all methods": {"on_each_member's_sign": {"agree": 3, "disagree": 0}, "on_each_pair's_order": {"agree": 3, "disagree": 0}}, "rev-vdW-DF2 against r²SCAN+rVV10": {"on_each_member's_sign": {"agree": 3, "disagree": 0}, "on_each_pair's_order": {"agree": 3, "disagree": 0}, "mean_difference": 0.0633, "mean_absolute_difference_as_percent_of_the_mean_size": 6.7, "mean_absolute_difference_in_changes_between_members_as_percent_of_their_mean_size": 16.7}, "RPBE-D3 against r²SCAN+rVV10": {"on_each_member's_sign": {"agree": 3, "disagree": 0}, "on_each_pair's_order": {"agree": 3, "disagree": 0}, "mean_difference": 0.197, "mean_absolute_difference_as_percent_of_the_mean_size": 17.2, "mean_absolute_difference_in_changes_between_members_as_percent_of_their_mean_size": 24.0}, "HSE06-D3 against r²SCAN+rVV10": {"on_each_member's_sign": {"agree": 3, "disagree": 0}, "on_each_pair's_order": {"agree": 3, "disagree": 0}, "mean_difference": 0.0867, "mean_absolute_difference_as_percent_of_the_mean_size": 9.9, "mean_absolute_difference_in_changes_between_members_as_percent_of_their_mean_size": 28.1}, "ωB97M-V against r²SCAN+rVV10": {"on_each_member's_sign": {"agree": 3, "disagree": 0}, "on_each_pair's_order": {"agree": 3, "disagree": 0}, "mean_difference": 0.09, "mean_absolute_difference_as_percent_of_the_mean_size": 7.8, "mean_absolute_difference_in_changes_between_members_as_percent_of_their_mean_size": 9.4}}}]}